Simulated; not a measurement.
{"material": "P6₃mc CdSe(11-20) on P3₁21 Te(10-10)", "family": "junctions of semiconductors and insulators", "design": {"substrate": "Te", "film": "CdSe", "fit": 1}, "method": "One abrupt interface between two stoichiometric slabs in vacuum, at 0 K, with the film strained to the substrate. Indices are on the axes of each space group's standard setting. Each crystal was relaxed beforehand in r²SCAN+rVV10 in VASP. The learned potential PET-MAD ranked its faces and endings, and with D3 chose the arrangement, and but for magnetic metals and some other magnets set the film's thinning and inner displacements and each slab's far face, which DFT holds as they are. r²SCAN+rVV10 in our DFT code (PAW, 480 eV, dipole correction) relaxed up to 6 Å on each side of the interface, and the same atoms of each slab alone, for up to three pairs of endings. The values are those of the pair with the highest work of separation less the cost of its two cuts, which is the potential's less what the bare slabs gain in DFT. Band edges are those of the unstrained bulk crystals in HSE06, plus any spin–orbit shift from r²SCAN in VASP, lined up by the atoms' potentials in each slab's middle, and followed to the interface along any field there.", "check_against_measurements": {"summary": "The valence offsets were compared with published measurements on 103 pairs, whatever face was measured, and the conduction offsets on 40, many of them derived from measured gaps. They were 0.91 and 0.93 eV off (root mean square). Half of the valence offsets were within 0.38 eV, but 19 missed by over 1 eV, and the worst by 3.9 eV. Sorted afterwards, those with a face that is said to be made neutral by a partly filled plane, or with a warning of a field, did no better than predicting no change, and those with a gap of over 6 eV were about 1.2 eV off. The work and the dipole are unchecked. About a fifth of the library was added after this comparison: most of its magnets, ordered alloys and semimetals, every crystal of over 24 atoms, and those with Pr, Nd or a noble gas.", "properties": {"valence offset": {"bar": "missed, with a mean error in a change of 0.92 eV, against a bar of 0.35 and 1.76 for predicting no change", "least_change_taken_as_resolved": "0.95 eV"}, "conduction offset": {"bar": "missed, with a mean error in a change of 0.70 eV, against a bar of 0.35 and 1.42 for predicting no change", "least_change_taken_as_resolved": "0.95 eV"}}}, "warnings": ["Nothing tests how far the two crystals would react in time, or whether this interface could be grown. Other faces, endings or oxygen contents can give very different values."], "caution": "Some of these results are doubtful; see the notes after them.", "substrate": {"formula": "Te", "space_group": "P3_121", "lattice_lengths_A": [4.467, 4.467, 5.95], "face": "(10-10)", "cells_in_the_ending": 1, "outer_planes_before_relaxing": "Te, Te at 1.0 Å, Te at 2.1 Å", "hse06_gap_eV": 0.41, "r2scan_rvv10_gap_without_spin_orbit_coupling_eV": 0.34, "spin_orbit_coupling_included": true, "bare_ionisation_energy_eV": 4.7, "bare_electron_affinity_eV": 4.29}, "film": {"formula": "CdSe", "space_group": "P6_3mc", "lattice_lengths_A": [4.328, 4.328, 7.049], "face": "(11-20)", "cells_in_the_ending": 1, "outer_planes_before_relaxing": "Cd₂Se₂, Cd₂Se₂ at 2.2 Å", "on_the_relaxed_bare_face": "each element's outermost atom lies at a depth of 0.0 Å for Se and 0.7 Å for Cd", "note": "The lattice lengths are the unstrained crystal's, and the bare levels the strained film's.", "hse06_gap_eV": 1.46, "r2scan_rvv10_gap_without_spin_orbit_coupling_eV": 1.08, "spin_orbit_coupling_included": true, "bare_ionisation_energy_eV": 6.14, "bare_electron_affinity_eV": 4.68}, "fit": "3 cells of CdSe(11-20) on 6 of Te(10-10), with [1-100] along [1-21-3], in 159.5 Å² and 240 atoms; the film is strained by +3.4% and −2.7% in the plane and −0.2% along its normal", "values": {"valence_offset_eV": -1.28, "conduction_offset_eV": -0.24, "work_of_separation_J_per_m2": 0.22, "shortest_distance_across_A": 3.32, "interface_dipole_eV": 0.16, "alignment": "staggered (type II), with the lower conduction edge in CdSe and the higher valence edge in Te"}, "standard_errors": {"valence_offset_eV": 0.2, "conduction_offset_eV": 0.2, "interface_dipole_eV": 0.2}, "definitions": {"valence_offset_eV": "The film's valence edge less the substrate's.", "conduction_offset_eV": "The film's conduction edge less the substrate's.", "work_of_separation_J_per_m2": "The energy to part the interface into two relaxed slabs, with the film still strained.", "shortest_distance_across_A": "The shortest distance between an atom of the substrate and one of the film.", "interface_dipole_eV": "How far joining raises the film's levels against the substrate's, from where a common vacuum level puts them.", "standard_errors": "Rough allowances for tied endings, a field in a slab, charge in r²SCAN's bands or a semimetal's gap on the k-mesh. They aren't statistical, and leave out the method's own error."}, "search": ["the learned potential PET-MAD, with D3's dispersion, relaxed 32 placings, and has a work of separation of 0.23 J/m² for this one", "Te ends, before relaxing and in one cell of its face, in Te, Te at 1.0 Å, Te at 2.1 Å", "CdSe ends, before relaxing and in one cell of its face, in Cd₂Se₂, Cd₂Se₂ at 2.2 Å"], "other_endings": [], "bonding": "shortest distance across 3.32 Å (Cd–Te, the film's atom first); contacts within 1.17 times their covalent radii and 0.7 Å of both atoms' shortest: none", "structure": {"cell_A": [[4.467, 5.95, 0.0], [-17.866, 11.901, 0.0], [0.0, 0.0, 60.48]], "symbols": "Te Te Te Te Te Te Te Te Te Te Te Te Te Te Te Te Te Te Te Te Te Te Te Te Te Te Te Te Te Te Te Te Te Te Te Te Te Te Te Te Te Te Te Te Te Te Te Te Te Te Te Te Te Te Te Te Te Te Te Te Te Te Te Te Te Te Te Te Te Te Te Te Te Te Te Te Te Te Te Te Te Te Te Te Te Te Te Te Te Te Te Te Te Te Te Te Te Te Te Te Te Te Te Te Te Te Te Te Cd Cd Se Se Cd Cd Se Se Cd Cd Se Se Cd Cd Se Se Cd Cd Se Se Cd Cd Se Se Cd Cd Se Se Cd Cd Se Se Cd Cd Se Se Cd Cd Se Se Cd Cd Se Se Cd Cd Se Se Cd Cd Se Se Cd Cd Se Se Cd Cd Se Se Cd Cd Se Se Cd Cd Se Se Cd Cd Se Se Cd Cd Se Se Cd Cd Se Se Cd Cd Se Se Cd Cd Se Se Cd Cd Se Se Cd Cd Se Se Cd Cd Se Se Cd Cd Se Se Cd Cd Se Se Cd Cd Se Se Cd Cd Se Se Cd Cd Se Se Cd Cd Se Se Cd Cd Se Se Cd Cd Se Se", "substrate_atoms": 108, "positions_from_the_learned_potential_A": [[-10.65, 11.79, 7.23], [-12.33, 13.8, 8.14], [-10.58, 15.78, 9.26], [-12.83, 11.89, 11.15], [-10.12, 13.88, 12.17], [-12.81, 15.87, 13.19], [-10.57, 11.9, 15.01], [-12.35, 13.88, 16.03], [-10.57, 15.87, 17.06], [-12.81, 11.9, 18.88], [-10.12, 13.88, 19.9], [-12.81, 15.87, 20.93], [-10.57, 11.9, 22.74], [-12.35, 13.88, 23.77], [-10.59, 15.89, 24.79], [-12.82, 11.99, 26.68], [-10.21, 13.86, 27.66], [-12.61, 15.87, 28.63], [-6.18, 5.84, 7.23], [-7.86, 7.85, 8.14], [-6.12, 9.83, 9.26], [-8.36, 5.94, 11.15], [-5.65, 7.93, 12.17], [-8.34, 9.92, 13.19], [-6.11, 5.95, 15.01], [-7.88, 7.93, 16.03], [-6.11, 9.92, 17.06], [-8.34, 5.95, 18.88], [-5.65, 7.93, 19.9], [-8.34, 9.92, 20.93], [-6.11, 5.95, 22.74], [-7.88, 7.93, 23.77], [-6.11, 9.91, 24.78], [-8.51, 5.99, 26.6], [-5.89, 8.01, 27.71], [-8.64, 9.93, 28.76], [-6.18, 11.79, 7.23], [-7.86, 13.8, 8.14], [-10.58, 9.83, 9.26], [-8.36, 11.89, 11.15], [-10.12, 7.93, 12.17], [-12.81, 9.92, 13.19], [-6.11, 11.9, 15.01], [-7.88, 13.88, 16.03], [-10.57, 9.92, 17.06], [-8.34, 11.9, 18.88], [-10.12, 7.93, 19.9], [-12.81, 9.92, 20.93], [-6.11, 11.9, 22.74], [-7.88, 13.88, 23.77], [-10.59, 9.93, 24.79], [-8.41, 11.85, 26.72], [-10.32, 7.94, 27.66], [-12.8, 9.86, 28.57], [-1.72, 5.84, 7.23], [-3.4, 7.85, 8.14], [-1.65, 9.83, 9.26], [-3.89, 5.94, 11.15], [-1.18, 7.93, 12.17], [-3.87, 9.92, 13.19], [-1.64, 5.95, 15.01], [-3.42, 7.93, 16.03], [-1.64, 9.92, 17.06], [-3.87, 5.95, 18.88], [-1.18, 7.93, 19.9], [-3.87, 9.92, 20.93], [-1.64, 5.95, 22.74], [-3.42, 7.93, 23.77], [-1.65, 9.92, 24.79], [-4.09, 6.09, 26.58], [-1.28, 8.01, 27.77], [-4.18, 10.03, 28.64], [-15.12, 11.79, 7.23], [1.07, 1.9, 8.14], [2.82, 3.88, 9.26], [-17.29, 11.89, 11.15], [-14.58, 13.88, 12.17], [0.59, 3.97, 13.19], [-15.04, 11.9, 15.01], [1.05, 1.98, 16.03], [2.83, 3.97, 17.06], [-17.27, 11.9, 18.88], [-14.58, 13.88, 19.9], [0.59, 3.97, 20.93], [-15.04, 11.9, 22.74], [1.05, 1.98, 23.77], [2.81, 3.99, 24.8], [-17.26, 12.08, 26.74], [-14.51, 13.99, 27.84], [0.59, 4.14, 28.83], [2.75, 5.84, 7.23], [1.07, 7.85, 8.14], [-1.65, 3.88, 9.26], [0.57, 5.94, 11.15], [-1.18, 1.98, 12.17], [-3.87, 3.97, 13.19], [2.83, 5.95, 15.01], [1.05, 7.93, 16.03], [-1.64, 3.97, 17.06], [0.59, 5.95, 18.88], [-1.18, 1.98, 19.9], [-3.87, 3.97, 20.93], [2.83, 5.95, 22.74], [1.05, 7.93, 23.77], [-1.68, 3.99, 24.81], [0.55, 6.08, 26.77], [-1.1, 2.13, 27.9], [-4.14, 4.18, 28.62], [-6.5, 12.37, 52.55], [-13.0, 9.72, 52.54], [-8.84, 13.21, 53.22], [-14.71, 11.5, 53.25], [-8.71, 8.87, 51.0], [-10.18, 12.79, 51.0], [-11.01, 10.27, 50.91], [-12.42, 14.28, 50.91], [-6.48, 11.84, 48.74], [-12.46, 9.84, 48.73], [-8.74, 13.25, 48.79], [-14.68, 11.31, 48.81], [-8.69, 8.84, 46.62], [-10.19, 12.8, 46.62], [-10.94, 10.27, 46.62], [-12.42, 14.25, 46.62], [-6.46, 11.81, 44.46], [-12.42, 9.82, 44.46], [-8.71, 13.24, 44.46], [-14.65, 11.28, 44.46], [-8.69, 8.84, 42.3], [-10.19, 12.8, 42.3], [-10.94, 10.27, 42.3], [-12.42, 14.25, 42.3], [-6.46, 11.81, 40.14], [-12.42, 9.82, 40.14], [-8.71, 13.24, 40.14], [-14.65, 11.28, 40.14], [-8.69, 8.84, 37.98], [-10.19, 12.8, 37.98], [-10.94, 10.27, 37.98], [-12.42, 14.25, 37.98], [-6.5, 11.83, 35.85], [-12.39, 9.82, 35.81], [-8.75, 13.24, 35.77], [-14.63, 11.29, 35.81], [-8.71, 8.88, 33.54], [-10.15, 12.79, 33.53], [-11.02, 10.27, 33.57], [-12.4, 14.29, 33.6], [-6.44, 12.33, 31.92], [-12.99, 9.77, 31.85], [-8.78, 13.19, 31.3], [-14.78, 11.57, 31.37], [-0.54, 8.4, 52.55], [-7.05, 5.75, 52.54], [-2.88, 9.24, 53.22], [-8.75, 7.53, 53.25], [-2.75, 4.91, 51.0], [-4.23, 8.83, 51.0], [-5.06, 6.31, 50.91], [-6.47, 10.32, 50.91], [-0.52, 7.87, 48.74], [-6.5, 5.87, 48.73], [-2.78, 9.28, 48.79], [-8.72, 7.35, 48.81], [-2.74, 4.87, 46.62], [-4.23, 8.83, 46.62], [-4.99, 6.3, 46.62], [-6.46, 10.28, 46.62], [-0.5, 7.84, 44.46], [-6.46, 5.85, 44.46], [-2.76, 9.27, 44.46], [-8.7, 7.31, 44.46], [-2.74, 4.87, 42.3], [-4.23, 8.83, 42.3], [-4.99, 6.3, 42.3], [-6.46, 10.28, 42.3], [-0.5, 7.84, 40.14], [-6.46, 5.85, 40.14], [-2.76, 9.27, 40.14], [-8.7, 7.31, 40.14], [-2.74, 4.87, 37.98], [-4.23, 8.83, 37.98], [-4.99, 6.3, 37.98], [-6.46, 10.28, 37.98], [-0.53, 7.9, 35.9], [-6.54, 5.91, 35.89], [-2.78, 9.31, 35.83], [-8.75, 7.37, 35.76], [-2.77, 4.93, 33.73], [-4.26, 8.84, 33.67], [-5.05, 6.32, 33.72], [-6.47, 10.34, 33.64], [-0.44, 8.31, 32.13], [-6.94, 5.7, 32.02], [-2.79, 9.15, 31.52], [-8.65, 7.48, 31.3], [-12.45, 16.34, 52.55], [-1.09, 1.78, 52.54], [3.07, 5.27, 53.22], [-2.8, 3.57, 53.25], [-14.66, 12.84, 51.0], [1.73, 4.86, 51.0], [0.9, 2.34, 50.91], [-0.51, 6.35, 50.91], [-12.43, 15.8, 48.74], [-0.55, 1.9, 48.73], [3.17, 5.31, 48.79], [-2.76, 3.38, 48.81], [-14.65, 12.8, 46.62], [1.72, 4.86, 46.62], [0.97, 2.33, 46.62], [-0.51, 6.32, 46.62], [-12.42, 15.78, 44.46], [-0.51, 1.89, 44.46], [3.2, 5.31, 44.46], [-2.74, 3.34, 44.46], [-14.65, 12.8, 42.3], [1.72, 4.86, 42.3], [0.97, 2.33, 42.3], [-0.51, 6.32, 42.3], [-12.42, 15.78, 40.14], [-0.51, 1.89, 40.14], [3.2, 5.31, 40.14], [-2.74, 3.34, 40.14], [-14.65, 12.8, 37.98], [1.72, 4.86, 37.98], [0.97, 2.33, 37.98], [-0.51, 6.32, 37.98], [-12.36, 15.75, 35.82], [-0.52, 1.87, 35.87], [3.23, 5.28, 35.83], [-2.75, 3.34, 35.84], [-14.63, 12.82, 33.65], [1.74, 4.88, 33.68], [0.95, 2.35, 33.72], [-0.51, 6.31, 33.78], [-12.53, 16.29, 31.9], [-0.97, 1.76, 32.08], [2.96, 5.3, 31.4], [-2.72, 3.55, 31.51]], "relaxed_positions_A": [[-10.65, 11.79, 7.23], [-12.33, 13.8, 8.14], [-10.58, 15.78, 9.26], [-12.83, 11.89, 11.15], [-10.12, 13.88, 12.17], [-12.81, 15.87, 13.19], [-10.57, 11.9, 15.01], [-12.35, 13.88, 16.03], [-10.57, 15.87, 17.06], [-12.81, 11.9, 18.88], [-10.12, 13.88, 19.9], [-12.81, 15.87, 20.93], [-10.57, 11.9, 22.74], [-12.35, 13.88, 23.77], [-10.58, 15.89, 24.78], [-12.8, 11.97, 26.61], [-10.23, 13.85, 27.58], [-12.69, 15.86, 28.55], [-6.18, 5.84, 7.23], [-7.86, 7.85, 8.14], [-6.12, 9.83, 9.26], [-8.36, 5.94, 11.15], [-5.65, 7.93, 12.17], [-8.34, 9.92, 13.19], [-6.11, 5.95, 15.01], [-7.88, 7.93, 16.03], [-6.11, 9.92, 17.06], [-8.34, 5.95, 18.88], [-5.65, 7.93, 19.9], [-8.34, 9.92, 20.93], [-6.11, 5.95, 22.74], [-7.88, 7.93, 23.77], [-6.1, 9.93, 24.77], [-8.44, 5.97, 26.57], [-5.88, 7.96, 27.61], [-8.59, 9.92, 28.65], [-6.18, 11.79, 7.23], [-7.86, 13.8, 8.14], [-10.58, 9.83, 9.26], [-8.36, 11.89, 11.15], [-10.12, 7.93, 12.17], [-12.81, 9.92, 13.19], [-6.11, 11.9, 15.01], [-7.88, 13.88, 16.03], [-10.57, 9.92, 17.06], [-8.34, 11.9, 18.88], [-10.12, 7.93, 19.9], [-12.81, 9.92, 20.93], [-6.11, 11.9, 22.74], [-7.88, 13.88, 23.77], [-10.57, 9.93, 24.78], [-8.38, 11.85, 26.66], [-10.31, 7.91, 27.58], [-12.82, 9.88, 28.48], [-1.72, 5.84, 7.23], [-3.4, 7.85, 8.14], [-1.65, 9.83, 9.26], [-3.89, 5.94, 11.15], [-1.18, 7.93, 12.17], [-3.87, 9.92, 13.19], [-1.64, 5.95, 15.01], [-3.42, 7.93, 16.03], [-1.64, 9.92, 17.06], [-3.87, 5.95, 18.88], [-1.18, 7.93, 19.9], [-3.87, 9.92, 20.93], [-1.64, 5.95, 22.74], [-3.42, 7.93, 23.77], [-1.64, 9.94, 24.77], [-4.02, 6.05, 26.55], [-1.33, 7.98, 27.66], [-4.15, 9.99, 28.55], [-15.12, 11.79, 7.23], [1.07, 1.9, 8.14], [2.82, 3.88, 9.26], [-17.29, 11.89, 11.15], [-14.58, 13.88, 12.17], [0.59, 3.97, 13.19], [-15.04, 11.9, 15.01], [1.05, 1.98, 16.03], [2.83, 3.97, 17.06], [-17.27, 11.9, 18.88], [-14.58, 13.88, 19.9], [0.59, 3.97, 20.93], [-15.04, 11.9, 22.74], [1.05, 1.98, 23.77], [2.82, 4.0, 24.78], [-17.25, 12.04, 26.69], [-14.59, 13.95, 27.7], [0.53, 4.1, 28.73], [2.75, 5.84, 7.23], [1.07, 7.85, 8.14], [-1.65, 3.88, 9.26], [0.57, 5.94, 11.15], [-1.18, 1.98, 12.17], [-3.87, 3.97, 13.19], [2.83, 5.95, 15.01], [1.05, 7.93, 16.03], [-1.64, 3.97, 17.06], [0.59, 5.95, 18.88], [-1.18, 1.98, 19.9], [-3.87, 3.97, 20.93], [2.83, 5.95, 22.74], [1.05, 7.93, 23.77], [-1.66, 3.99, 24.79], [0.56, 6.05, 26.72], [-1.18, 2.09, 27.78], [-4.12, 4.12, 28.55], [-6.5, 12.38, 52.54], [-13.0, 9.72, 52.53], [-8.84, 13.21, 53.21], [-14.71, 11.51, 53.24], [-8.71, 8.88, 50.99], [-10.19, 12.8, 50.99], [-11.01, 10.28, 50.9], [-12.42, 14.29, 50.9], [-6.48, 11.84, 48.73], [-12.46, 9.84, 48.72], [-8.74, 13.25, 48.78], [-14.68, 11.32, 48.8], [-8.7, 8.84, 46.61], [-10.19, 12.8, 46.61], [-10.95, 10.28, 46.61], [-12.42, 14.26, 46.61], [-6.46, 11.82, 44.45], [-12.42, 9.83, 44.45], [-8.71, 13.25, 44.45], [-14.66, 11.29, 44.45], [-8.7, 8.84, 42.29], [-10.19, 12.8, 42.29], [-10.95, 10.28, 42.29], [-12.42, 14.26, 42.29], [-6.46, 11.82, 40.13], [-12.42, 9.83, 40.13], [-8.71, 13.25, 40.13], [-14.66, 11.29, 40.13], [-8.7, 8.84, 37.97], [-10.19, 12.8, 37.97], [-10.95, 10.28, 37.97], [-12.42, 14.26, 37.97], [-6.49, 11.83, 35.82], [-12.39, 9.82, 35.79], [-8.75, 13.24, 35.77], [-14.62, 11.29, 35.81], [-8.72, 8.88, 33.52], [-10.16, 12.8, 33.53], [-11.02, 10.27, 33.54], [-12.39, 14.3, 33.59], [-6.45, 12.34, 31.9], [-12.99, 9.76, 31.8], [-8.8, 13.18, 31.3], [-14.77, 11.58, 31.36], [-0.55, 8.41, 52.54], [-7.05, 5.76, 52.53], [-2.88, 9.25, 53.21], [-8.75, 7.54, 53.24], [-2.76, 4.92, 50.99], [-4.23, 8.84, 50.99], [-5.06, 6.32, 50.9], [-6.47, 10.33, 50.9], [-0.52, 7.88, 48.73], [-6.51, 5.88, 48.72], [-2.78, 9.29, 48.78], [-8.72, 7.35, 48.8], [-2.74, 4.88, 46.61], [-4.23, 8.84, 46.61], [-4.99, 6.31, 46.61], [-6.47, 10.29, 46.61], [-0.51, 7.85, 44.45], [-6.47, 5.86, 44.45], [-2.76, 9.28, 44.45], [-8.7, 7.32, 44.45], [-2.74, 4.88, 42.29], [-4.23, 8.84, 42.29], [-4.99, 6.31, 42.29], [-6.47, 10.29, 42.29], [-0.51, 7.85, 40.13], [-6.47, 5.86, 40.13], [-2.76, 9.28, 40.13], [-8.7, 7.32, 40.13], [-2.74, 4.88, 37.97], [-4.23, 8.84, 37.97], [-4.99, 6.31, 37.97], [-6.47, 10.29, 37.97], [-0.54, 7.9, 35.88], [-6.53, 5.92, 35.86], [-2.79, 9.32, 35.82], [-8.75, 7.39, 35.75], [-2.77, 4.93, 33.72], [-4.26, 8.85, 33.65], [-5.05, 6.32, 33.7], [-6.48, 10.34, 33.62], [-0.42, 8.31, 32.12], [-6.94, 5.68, 31.98], [-2.78, 9.13, 31.51], [-8.65, 7.47, 31.29], [-12.46, 16.35, 52.54], [-1.09, 1.79, 52.53], [3.07, 5.28, 53.21], [-2.8, 3.57, 53.24], [-14.67, 12.85, 50.99], [1.72, 4.87, 50.99], [0.9, 2.35, 50.9], [-0.51, 6.36, 50.9], [-12.43, 15.81, 48.73], [-0.55, 1.91, 48.72], [3.17, 5.32, 48.78], [-2.77, 3.39, 48.8], [-14.65, 12.81, 46.61], [1.72, 4.87, 46.61], [0.96, 2.34, 46.61], [-0.51, 6.33, 46.61], [-12.42, 15.79, 44.45], [-0.51, 1.9, 44.45], [3.2, 5.32, 44.45], [-2.74, 3.35, 44.45], [-14.65, 12.81, 42.29], [1.72, 4.87, 42.29], [0.96, 2.34, 42.29], [-0.51, 6.33, 42.29], [-12.42, 15.79, 40.13], [-0.51, 1.9, 40.13], [3.2, 5.32, 40.13], [-2.74, 3.35, 40.13], [-14.65, 12.81, 37.97], [1.72, 4.87, 37.97], [0.96, 2.34, 37.97], [-0.51, 6.33, 37.97], [-12.37, 15.77, 35.8], [-0.54, 1.88, 35.86], [3.23, 5.28, 35.83], [-2.76, 3.35, 35.84], [-14.62, 12.82, 33.65], [1.74, 4.87, 33.66], [0.97, 2.34, 33.74], [-0.51, 6.31, 33.78], [-12.51, 16.29, 31.86], [-0.95, 1.74, 32.09], [2.97, 5.29, 31.4], [-2.69, 3.54, 31.51]], "largest_force_eV_per_A": 0.021}, "notes_on_the_results": {"warnings": ["In r²SCAN's narrower gaps the two crystals' bands overlap, so charge that passes between them may make the offsets too small."]}, "run_times": ["structure search with the learned potential PET-MAD and D3 (240 atoms): 298 s on 16 vCPUs (AMD EPYC).", "r²SCAN+rVV10 potentials and edges of a bulk crystal in our DFT code, 2 runs (3 to 4 atoms): 4 to 6 s each on 16 vCPUs (AMD EPYC).", "HSE06 band edges of a bulk crystal in our DFT code, 2 runs (3 to 4 atoms): 7 to 26 s each on 16 vCPUs (AMD EPYC, Intel Xeon).", "r²SCAN+rVV10 relaxation of a slab in our DFT code (240 atoms): 803 s on 60 vCPUs (AMD EPYC).", "r²SCAN+rVV10 single point of a slab in our DFT code (240 atoms): 342 s on 60 vCPUs (AMD EPYC).", "r²SCAN+rVV10 relaxation of a slab in our DFT code, 2 runs (108 to 132 atoms): 176 to 398 s each on 16 vCPUs (AMD EPYC, Intel Xeon).", "r²SCAN+rVV10 single point of a slab in our DFT code, 2 runs (108 to 132 atoms): 178 to 208 s each on 16 vCPUs (AMD EPYC).", "r²SCAN+rVV10 relaxation of a slab in our DFT code, with no result as it stopped with an error, 2 runs: 508 to 525 s each on 16 vCPUs (AMD EPYC)."]}